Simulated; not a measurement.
{"formula": "Ca4P2Te", "space_group": "I-42d", "property": "effective masses", "method": {"name": "r²SCAN+rVV10 without spin–orbit coupling or phonons, as the bare bands' conductivity masses, averaged over each edge's carriers at 300 K", "program": "The DFT code and BoltzTraP2 26.3.1", "known_error": "In our tests against HSE06 with spin–orbit coupling, r²SCAN's mean masses were 8% off for the electrons of 12 semiconductors and 13% off for the holes of nine, which were mostly too light."}, "notes": ["A carrier's mass is the harmonic mean over directions.", "The distance to the next band is the least at one k-point, among the states within 0.1 eV of the edge.", "Spin–orbit coupling on its heavy atoms can change the masses markedly.", "Coordinates of k are in the reciprocal axes of the conventional cell.", "The remaining notes are on the crystal's structure and ground state.", "The gap in r²SCAN+rVV10 is typically 20 to 30% too narrow, by our tests."], "structure": {"cell": {"a": 8.96, "c": 8.887}, "sites": [["Ca", "16e", 0.0725, 0.1725, 0.3199], ["P", "8d", 0.3721, 0.25, 0.125], ["Te", "4a", 0, 0, 0]], "relaxed_in": "r²SCAN+rVV10", "starting_structure": "a guess, made by putting other elements into another crystal's structure, and relaxing or resizing it with learned potentials"}, "values": {"electron_mass_mₑ": 1.5, "electron_masses_by_direction_mₑ": {"in the ab plane": 1.6, "along c": 1.5}, "electron_density_of_states_mass_mₑ": 5.3, "effective_density_of_conduction_states_at_300_K_per_cm3": 3e+20, "conduction_bottom_at": "near k = (0.74, 0.26, 0.13)", "distance_to_the_next_conduction_band_eV": 0.0, "hole_mass_mₑ": 0.59, "hole_masses_by_direction_mₑ": {"in the ab plane": 0.6, "along c": 0.56}, "hole_density_of_states_mass_mₑ": 0.97, "effective_density_of_valence_states_at_300_K_per_cm3": 2.4e+19, "valence_top_at": "Γ", "distance_to_the_next_valence_band_eV": 0.0}, "ground_state": {"method": "r²SCAN+rVV10", "program": "dft", "energy_above_hull_meV_per_atom": 0, "magnetic_order": "none"}, "run_times": {"this_property": ["r²SCAN+rVV10 single point with band energies, 2 runs (14 atoms, 3×3×3 k-mesh): 13 s (bands at 1 k-point) and 29 s (bands at 27 k-points) on 4 vCPUs (AMD EPYC).", "r²SCAN+rVV10 single point with band energies, 5 runs (14 atoms, 3×3×3 k-mesh): from 13 s (bands at 63 k-points) to 41 s (bands at 320 k-points) on 16 vCPUs (AMD EPYC), summing to 2.3 min.", "BoltzTraP2, band interpolation and Boltzmann transport (14 atoms, 9 bands, 465 irreducible k-points): 14 s on 4 vCPUs (AMD EPYC).", "Together these used 41 vCPU-minutes."]}}